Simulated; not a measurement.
{"formula": "Sc2TaRh9", "space_group": "P4/mmm", "property": "plasma frequency and Fermi velocity", "method": {"name": "r²SCAN", "program": "The DFT code and BoltzTraP2 26.3.1", "known_error": "In our tests on 28 metals, its plasma frequencies missed the measured ones by 13% in the median and were mostly too high, most of all in the magnets Fe and FeSn, at 1.7 and 2.6 times the measured."}, "notes": ["BoltzTraP2 interpolated the bands from 1836 irreducible k-points. The sums over the Fermi surface are at 300 K, without spin–orbit coupling. The plasma frequency is Drude's, unscreened. All electrons are taken to have one mean free path λ, which isn't calculated. Correlations that make electrons heavier are left out."], "values": {"plasma_frequency_eV": 5.06, "rms_fermi_velocity_1e5_m_per_s": 4.19, "resistivity_times_mean_free_path_1e-16_ohm_m2": 9.08, "lowest_plasma_frequency_eV": 4.77, "highest_plasma_frequency_eV": 5.2, "resistivity_times_mean_free_path_along_best_axis_1e-16_ohm_m2": 8.47, "resistivity_times_mean_free_path_along_worst_axis_1e-16_ohm_m2": 10.6}, "structure": {"cell": {"a": 3.884, "c": 11.676}, "sites": [["Sc", "2g", 0, 0, 0.3325], ["Ta", "1a", 0, 0, 0], ["Rh", "1c", 0.5, 0.5, 0], ["Rh", "2e", 0, 0.5, 0.5], ["Rh", "2h", 0.5, 0.5, 0.3324], ["Rh", "4i", 0, 0.5, 0.1612]], "relaxed_in": "r²SCAN", "starting_structure": "a guess, made by putting other elements into another crystal's structure, and relaxing or resizing it with learned potentials"}, "ground_state": {"method": "r²SCAN", "program": "dft", "energy_above_hull_meV_per_atom": 12, "magnetic_order": "none"}, "notes_on_the_results": {"notes": ["The plasma frequency is 5.20 eV in the ab plane and 4.77 along c, with a root mean square of 5.06. On their own k-mesh, these sums have 0.82 states per eV and atom at the Fermi level.", "The resistivity times λ is 8.47 × 10⁻¹⁶ Ω m² in the ab plane and 10.6 along c, with a harmonic mean of 9.08."]}, "run_times": {"this_property": ["r²SCAN single point with band energies (12 atoms, 256 k-points, bands at 56 k-points): 23 s on 4 vCPUs (AMD EPYC).", "r²SCAN single point with band energies, 10 runs (12 atoms, 256 k-points): from 12 s (bands at 126 k-points) to 28 s (bands at 612 k-points) on 16 vCPUs (AMD EPYC), summing to 3.6 min.", "BoltzTraP2, band interpolation and Boltzmann transport, 5 runs (12 atoms, 14 bands): from 5 s (56 irreducible k-points) to 29 s (1,836 irreducible k-points) on 4 vCPUs (AMD EPYC), summing to 57 s.", "Together these used 62 vCPU-minutes."]}}